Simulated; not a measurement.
{"material": "Fm-3m CaSe(100) on I-42d AgInSe₂(101)", "family": "junctions of semiconductors and insulators", "design": {"substrate": "AgInSe2", "film": "CaSe", "fit": 1}, "method": "One abrupt interface between two stoichiometric slabs in vacuum, at 0 K, with the film strained to the substrate. Indices are on the axes of each space group's standard setting. Each crystal was relaxed beforehand in r²SCAN+rVV10 in VASP. The learned potential PET-MAD ranked its faces and endings, and with D3 chose the arrangement, and but for magnetic metals and some other magnets set the film's thinning and inner displacements and each slab's far face, which DFT holds as they are. r²SCAN+rVV10 in our DFT code (PAW, 480 eV, dipole correction) relaxed up to 6 Å on each side of the interface, and the same atoms of each slab alone, for up to three pairs of endings. The values are those of the pair with the highest work of separation less the cost of its two cuts, which is the potential's less what the bare slabs gain in DFT. Band edges are those of the unstrained bulk crystals in HSE06, plus any spin–orbit shift from r²SCAN in VASP, lined up by the atoms' potentials in each slab's middle, and followed to the interface along any field there.", "check_against_measurements": {"summary": "The valence offsets were compared with published measurements on 103 pairs, whatever face was measured, and the conduction offsets on 40, many of them derived from measured gaps. They were 0.91 and 0.93 eV off (root mean square). Half of the valence offsets were within 0.38 eV, but 19 missed by over 1 eV, and the worst by 3.9 eV. Sorted afterwards, those with a face that is said to be made neutral by a partly filled plane, or with a warning of a field, did no better than predicting no change, and those with a gap of over 6 eV were about 1.2 eV off. The work and the dipole are unchecked. About a fifth of the library was added after this comparison: most of its magnets, ordered alloys and semimetals, every crystal of over 24 atoms, and those with Pr, Nd or a noble gas.", "properties": {"valence offset": {"bar": "missed, with a mean error in a change of 0.92 eV, against a bar of 0.35 and 1.76 for predicting no change", "least_change_taken_as_resolved": "0.95 eV"}, "conduction offset": {"bar": "missed, with a mean error in a change of 0.70 eV, against a bar of 0.35 and 1.42 for predicting no change", "least_change_taken_as_resolved": "0.95 eV"}}}, "known_limit": "Our DFT code often warns that a k-mesh, which is shifted off Γ, lacks the crystal's symmetry. For 107 bulk crystals with that warning, the HSE06 gaps were within 0.1 eV of VASP's. Its effect on the slabs is untested.", "warnings": ["Nothing tests how far the two crystals would react in time, or whether this interface could be grown. Other faces, endings or oxygen contents can give very different values."], "caution": "Some of these results are doubtful; see the notes after them.", "substrate": {"formula": "AgInSe2", "space_group": "I-42d", "lattice_lengths_A": [6.128, 6.128, 11.779], "face": "(101)", "cells_in_the_ending": 1, "outer_planes_before_relaxing": "Se, In at 0.7 Å, Se at 1.3 Å, In at 2.0 Å", "on_the_relaxed_bare_face": "each element's outermost atom lies at a depth of 0.0 Å for Se, 1.3 Å for In and 3.2 Å for Ag", "hse06_gap_eV": 0.88, "r2scan_rvv10_gap_without_spin_orbit_coupling_eV": 0.36, "spin_orbit_coupling_included": true, "bare_ionisation_energy_eV": 5.94, "bare_electron_affinity_eV": 5.06}, "film": {"formula": "CaSe", "space_group": "Fm-3m", "lattice_lengths_A": [5.92, 5.92, 5.92], "face": "(100)", "cells_in_the_ending": 1, "outer_planes_before_relaxing": "CaSe, CaSe at 3.0 Å", "on_the_relaxed_bare_face": "each element's outermost atom lies at a depth of 0.0 Å for Se and 0.1 Å for Ca", "note": "The lattice lengths are the unstrained crystal's, and the bare levels the strained film's.", "hse06_gap_eV": 2.85, "r2scan_rvv10_gap_without_spin_orbit_coupling_eV": 2.46, "spin_orbit_coupling_included": true, "bare_ionisation_energy_eV": 5.01, "bare_electron_affinity_eV": 2.16}, "fit": "7 cells of CaSe(100) on 3 of AgInSe₂(101), with [001] along [010], in 122.1 Å² and 218 atoms; the film is strained by +3.5% and −3.9% in the plane and +0.3% along its normal", "values": {"valence_offset_eV": -0.09, "conduction_offset_eV": 1.87, "work_of_separation_J_per_m2": 0.36, "shortest_distance_across_A": 2.77, "interface_dipole_eV": -1.03, "alignment": "between types I and II, as the two valence edges are nearly level"}, "standard_errors": {}, "definitions": {"valence_offset_eV": "The film's valence edge less the substrate's.", "conduction_offset_eV": "The film's conduction edge less the substrate's.", "work_of_separation_J_per_m2": "The energy to part the interface into two relaxed slabs, with the film still strained.", "shortest_distance_across_A": "The shortest distance between an atom of the substrate and one of the film.", "interface_dipole_eV": "How far joining raises the film's levels against the substrate's, from where a common vacuum level puts them."}, "search": ["the learned potential PET-MAD, with D3's dispersion, relaxed 32 placings of 2 pairs of endings, and has a work of separation of 0.36 J/m² for this one", "AgInSe₂ ends, before relaxing and in one cell of its face, in Se, In at 0.7 Å, Se at 1.3 Å, In at 2.0 Å", "CaSe ends, before relaxing and in one cell of its face, in CaSe, CaSe at 3.0 Å"], "other_endings": ["in the same DFT with AgInSe₂ ending in Ag, Se at 0.7 Å, Ag at 1.4 Å, Se at 2.1 Å, which ranks 0.04 J/m² behind: valence offset +0.11 eV, conduction offset +2.07 eV, dipole −0.74 eV and work of separation 0.32 J/m², with a bare ionisation energy of 5.85 eV for AgInSe₂ and Se–Ag nearest across (its joined cell's furthest atom, of Ag, moved 1.27 Å; less sure, for a rearranged joined cell and a rearranged bare slab)"], "bonding": "shortest distance across 2.77 Å (Se–In, the film's atom first); contacts within 1.17 times their covalent radii and 0.7 Å of both atoms' shortest: Se–In 1.6 per nm² at 2.77–2.81 Å, Ca–Se 3.3 per nm² at 3.00–3.28 Å", "structure": {"cell_A": [[6.128, 0.0, 0.0], [-3.064, 19.917, 0.0], [0.0, 0.0, 60.48]], "symbols": "Ag Se Ag Se In Se In Se Ag Se Ag Se In Se In Se Ag Se Ag Se In Se In Se Ag Se Ag Se In Se In Se Ag Se Ag Se In Se In Se Ag Se Ag Se In Se In Se Ag Se Ag Se In Se In Se Ag Se Ag Se In Se In Se Ag Se Ag Se In Se In Se Ag Se Ag Se In Se In Se Ag Se Ag Se In Se In Se Ag Se Ag Se In Se In Se Ag Se Ag Se In Se In Se Ag Se Ag Se In Se In Se Ag Se Ag Se In Se In Se Ca Se Ca Se Ca Se Ca Se Ca Se Ca Se Ca Se Ca Se Ca Se Ca Se Ca Se Ca Se Ca Se Ca Se Ca Se Ca Se Ca Se Ca Se Ca Se Ca Se Ca Se Ca Se Ca Se Ca Se Ca Se Ca Se Ca Se Ca Se Ca Se Ca Se Ca Se Ca Se Ca Se Ca Se Ca Se Ca Se Ca Se Ca Se Ca Se Ca Se Ca Se Ca Se Ca Se Ca Se Ca Se Ca Se Ca Se Ca Se Ca Se", "substrate_atoms": 120, "positions_from_the_learned_potential_A": [[2.94, 19.66, 7.86], [-1.97, 14.5, 7.15], [-0.31, 15.82, 8.58], [-1.37, 18.34, 8.92], [3.16, 13.85, 9.42], [1.63, 15.82, 10.25], [3.08, 17.9, 10.88], [1.53, 19.86, 11.52], [-0.0, 15.24, 12.24], [-1.56, 17.26, 12.92], [-0.0, 19.27, 13.6], [1.53, 14.66, 14.3], [3.06, 16.66, 14.95], [1.56, 18.67, 15.63], [-0.0, 14.04, 16.31], [-1.53, 16.04, 16.96], [-0.0, 18.07, 17.67], [1.5, 13.44, 18.35], [3.06, 15.46, 19.03], [1.53, 17.49, 19.74], [3.06, 19.48, 20.39], [-1.5, 14.86, 21.07], [-0.0, 16.87, 21.75], [-1.53, 18.87, 22.4], [3.06, 14.26, 23.11], [1.5, 16.27, 23.79], [3.06, 18.29, 24.47], [-1.53, 13.68, 25.18], [-0.0, 15.67, 25.83], [-1.5, 17.69, 26.51], [-0.0, 19.7, 27.19], [1.53, 15.06, 27.84], [2.99, 17.16, 28.54], [1.3, 19.06, 29.27], [0.23, 14.41, 30.04], [-1.55, 16.33, 30.51], [-0.43, 18.58, 31.21], [1.48, 13.62, 32.22], [2.23, 15.97, 31.5], [1.53, 18.05, 32.77], [2.94, 6.38, 7.86], [4.16, 1.22, 7.15], [-0.31, 2.54, 8.58], [4.76, 5.06, 8.92], [3.16, 0.57, 9.42], [1.63, 2.54, 10.25], [3.08, 4.62, 10.88], [1.53, 6.59, 11.52], [-0.0, 1.96, 12.24], [4.56, 3.98, 12.92], [-0.0, 5.99, 13.6], [1.53, 1.38, 14.3], [3.06, 3.38, 14.95], [1.56, 5.39, 15.63], [-0.0, 0.77, 16.31], [4.6, 2.76, 16.96], [-0.0, 4.79, 17.67], [1.5, 0.17, 18.35], [3.06, 2.18, 19.03], [1.53, 4.21, 19.74], [3.06, 6.21, 20.39], [4.63, 1.58, 21.07], [-0.0, 3.59, 21.75], [4.6, 5.59, 22.4], [3.06, 0.98, 23.11], [1.5, 3.0, 23.79], [3.06, 5.01, 24.47], [4.6, 0.4, 25.18], [-0.0, 2.4, 25.83], [4.63, 4.41, 26.51], [-0.0, 6.42, 27.19], [1.53, 1.78, 27.84], [3.16, 3.79, 28.67], [1.57, 5.85, 29.19], [0.06, 0.94, 29.77], [4.8, 3.04, 30.63], [0.21, 5.09, 31.28], [1.23, 0.6, 32.12], [3.07, 2.4, 32.49], [2.3, 4.83, 32.8], [-0.12, 13.02, 7.86], [1.1, 7.86, 7.15], [2.75, 9.18, 8.58], [1.69, 11.7, 8.92], [0.1, 7.21, 9.42], [4.7, 9.18, 10.25], [0.02, 11.26, 10.88], [-1.54, 13.22, 11.52], [3.06, 8.6, 12.24], [1.5, 10.62, 12.92], [3.06, 12.63, 13.6], [4.6, 8.02, 14.3], [-0.0, 10.02, 14.95], [-1.5, 12.03, 15.63], [3.06, 7.4, 16.31], [1.53, 9.4, 16.96], [3.06, 11.43, 17.67], [4.56, 6.81, 18.35], [-0.0, 8.82, 19.03], [-1.53, 10.85, 19.74], [-0.0, 12.85, 20.39], [1.56, 8.22, 21.07], [3.06, 10.23, 21.75], [1.53, 12.23, 22.4], [-0.0, 7.62, 23.11], [4.56, 9.63, 23.79], [-0.0, 11.65, 24.47], [1.53, 7.04, 25.18], [3.06, 9.04, 25.83], [1.56, 11.05, 26.51], [3.06, 13.06, 27.19], [4.6, 8.42, 27.84], [0.03, 10.41, 28.61], [-1.49, 12.53, 29.18], [3.47, 7.57, 30.16], [1.75, 9.68, 30.52], [3.06, 11.84, 31.1], [4.97, 7.07, 32.32], [0.11, 9.32, 32.49], [-1.48, 11.25, 33.0], [0.28, 18.36, 53.21], [-2.78, 18.37, 53.33], [-2.78, 18.36, 50.36], [0.28, 18.36, 50.32], [0.28, 18.36, 47.38], [-2.79, 18.36, 47.38], [-2.79, 18.36, 44.41], [0.28, 18.36, 44.41], [0.28, 18.36, 41.43], [-2.79, 18.36, 41.43], [-2.75, 18.37, 38.48], [0.32, 18.39, 38.46], [0.33, 18.3, 35.49], [-2.66, 18.36, 35.61], [3.35, 4.14, 53.21], [0.28, 4.14, 53.33], [0.28, 4.14, 50.36], [3.34, 4.14, 50.32], [3.34, 4.14, 47.38], [0.28, 4.14, 47.38], [0.28, 4.14, 44.41], [3.34, 4.14, 44.41], [3.34, 4.14, 41.43], [0.28, 4.14, 41.43], [0.23, 4.13, 38.47], [3.29, 4.12, 38.51], [3.21, 4.27, 35.59], [0.11, 4.05, 35.61], [0.28, 1.29, 53.21], [3.34, 1.29, 53.33], [3.35, 1.29, 50.36], [0.28, 1.29, 50.32], [0.28, 1.29, 47.38], [3.34, 1.29, 47.38], [3.34, 1.29, 44.41], [0.28, 1.29, 44.41], [0.28, 1.29, 41.43], [3.34, 1.29, 41.43], [3.37, 1.3, 38.48], [0.3, 1.29, 38.43], [0.35, 1.24, 35.37], [3.45, 1.37, 35.07], [3.35, 9.83, 53.21], [0.28, 9.83, 53.33], [0.28, 9.83, 50.36], [3.34, 9.83, 50.32], [3.34, 9.83, 47.38], [0.28, 9.83, 47.38], [0.28, 9.83, 44.41], [3.34, 9.83, 44.41], [3.34, 9.83, 41.43], [0.28, 9.83, 41.43], [0.32, 9.81, 38.46], [3.38, 9.84, 38.47], [3.46, 9.89, 35.48], [0.51, 9.71, 35.25], [0.28, 6.98, 53.21], [3.34, 6.98, 53.33], [3.35, 6.98, 50.36], [0.28, 6.98, 50.32], [0.28, 6.98, 47.38], [3.34, 6.98, 47.38], [3.34, 6.98, 44.41], [0.28, 6.98, 44.41], [0.28, 6.98, 41.43], [3.34, 6.98, 41.43], [3.33, 6.99, 38.47], [0.27, 6.99, 38.46], [0.22, 6.84, 35.46], [3.32, 7.06, 35.63], [3.35, 15.52, 53.21], [0.28, 15.52, 53.33], [0.28, 15.52, 50.36], [3.34, 15.52, 50.32], [3.34, 15.52, 47.38], [0.28, 15.52, 47.38], [0.28, 15.52, 44.41], [3.34, 15.52, 44.41], [3.34, 15.52, 41.43], [0.28, 15.52, 41.43], [0.27, 15.49, 38.45], [3.33, 15.53, 38.55], [3.31, 15.52, 35.66], [0.23, 15.49, 35.55], [0.28, 12.67, 53.21], [3.34, 12.67, 53.33], [3.35, 12.67, 50.36], [0.28, 12.67, 50.32], [0.28, 12.67, 47.38], [3.34, 12.67, 47.38], [3.34, 12.67, 44.41], [0.28, 12.67, 44.41], [0.28, 12.67, 41.43], [3.34, 12.67, 41.43], [3.32, 12.68, 38.49], [0.25, 12.63, 38.44], [0.22, 12.68, 35.36], [3.24, 12.73, 35.67]], "relaxed_positions_A": [[2.94, 19.66, 7.86], [-1.97, 14.5, 7.15], [-0.31, 15.82, 8.58], [-1.37, 18.34, 8.92], [3.16, 13.85, 9.42], [1.63, 15.82, 10.25], [3.08, 17.9, 10.88], [1.53, 19.86, 11.52], [0.0, 15.24, 12.24], [-1.56, 17.26, 12.92], [0.0, 19.27, 13.6], [1.53, 14.66, 14.3], [3.06, 16.66, 14.95], [1.56, 18.67, 15.63], [0.0, 14.04, 16.31], [-1.53, 16.04, 16.96], [0.0, 18.07, 17.67], [1.5, 13.44, 18.35], [3.06, 15.46, 19.03], [1.53, 17.49, 19.74], [3.06, 19.48, 20.39], [-1.5, 14.86, 21.07], [0.0, 16.87, 21.75], [-1.53, 18.87, 22.4], [3.06, 14.26, 23.11], [1.5, 16.27, 23.79], [3.06, 18.29, 24.47], [-1.53, 13.68, 25.18], [0.0, 15.67, 25.83], [-1.5, 17.69, 26.51], [0.0, 19.7, 27.19], [1.53, 15.06, 27.84], [3.05, 17.15, 28.55], [1.31, 19.0, 29.25], [0.21, 14.32, 29.97], [-1.54, 16.29, 30.54], [-0.39, 18.55, 31.22], [1.42, 13.61, 32.18], [2.32, 15.93, 31.66], [1.58, 18.07, 32.8], [2.94, 6.38, 7.86], [4.16, 1.22, 7.15], [-0.31, 2.54, 8.58], [4.76, 5.06, 8.92], [3.16, 0.57, 9.42], [1.63, 2.54, 10.25], [3.08, 4.62, 10.88], [1.53, 6.59, 11.52], [0.0, 1.96, 12.24], [4.56, 3.98, 12.92], [0.0, 5.99, 13.6], [1.53, 1.38, 14.3], [3.06, 3.38, 14.95], [1.56, 5.39, 15.63], [0.0, 0.77, 16.31], [4.6, 2.76, 16.96], [0.0, 4.79, 17.67], [1.5, 0.17, 18.35], [3.06, 2.18, 19.03], [1.53, 4.21, 19.74], [3.06, 6.21, 20.39], [4.63, 1.58, 21.07], [0.0, 3.59, 21.75], [4.6, 5.59, 22.4], [3.06, 0.98, 23.11], [1.5, 3.0, 23.79], [3.06, 5.01, 24.47], [4.6, 0.4, 25.18], [0.0, 2.4, 25.83], [4.63, 4.41, 26.51], [0.0, 6.42, 27.19], [1.53, 1.78, 27.84], [3.18, 3.8, 28.69], [1.56, 5.83, 29.19], [0.06, 0.89, 29.76], [4.81, 3.0, 30.63], [0.19, 5.07, 31.29], [1.25, 0.57, 32.09], [3.07, 2.38, 32.5], [2.31, 4.81, 32.77], [-0.12, 13.02, 7.86], [1.1, 7.86, 7.15], [2.75, 9.18, 8.58], [1.69, 11.7, 8.92], [0.1, 7.21, 9.42], [4.7, 9.18, 10.25], [0.02, 11.26, 10.88], [-1.54, 13.22, 11.52], [3.06, 8.6, 12.24], [1.5, 10.62, 12.92], [3.06, 12.63, 13.6], [4.6, 8.02, 14.3], [0.0, 10.02, 14.95], [-1.5, 12.03, 15.63], [3.06, 7.4, 16.31], [1.53, 9.4, 16.96], [3.06, 11.43, 17.67], [4.56, 6.81, 18.35], [0.0, 8.82, 19.03], [-1.53, 10.85, 19.74], [0.0, 12.85, 20.39], [1.56, 8.22, 21.07], [3.06, 10.23, 21.75], [1.53, 12.23, 22.4], [0.0, 7.62, 23.11], [4.56, 9.63, 23.79], [0.0, 11.65, 24.47], [1.53, 7.04, 25.18], [3.06, 9.04, 25.83], [1.56, 11.05, 26.51], [3.06, 13.06, 27.19], [4.6, 8.42, 27.84], [0.08, 10.38, 28.63], [-1.53, 12.46, 29.17], [3.45, 7.54, 30.15], [1.74, 9.65, 30.56], [3.04, 11.82, 31.13], [4.94, 7.05, 32.3], [0.09, 9.29, 32.52], [-1.47, 11.25, 33.01], [0.29, 18.37, 53.22], [-2.78, 18.37, 53.34], [-2.78, 18.37, 50.37], [0.28, 18.37, 50.33], [0.28, 18.37, 47.39], [-2.78, 18.37, 47.39], [-2.78, 18.37, 44.42], [0.28, 18.37, 44.42], [0.28, 18.37, 41.45], [-2.78, 18.37, 41.45], [-2.75, 18.38, 38.5], [0.32, 18.4, 38.47], [0.34, 18.3, 35.52], [-2.65, 18.36, 35.62], [3.35, 4.14, 53.22], [0.28, 4.15, 53.34], [0.29, 4.14, 50.37], [3.35, 4.14, 50.33], [3.35, 4.14, 47.39], [0.28, 4.14, 47.39], [0.28, 4.14, 44.42], [3.35, 4.14, 44.42], [3.35, 4.14, 41.45], [0.28, 4.14, 41.45], [0.23, 4.14, 38.49], [3.29, 4.12, 38.51], [3.22, 4.27, 35.59], [0.12, 4.06, 35.61], [0.29, 1.3, 53.22], [3.35, 1.3, 53.34], [3.35, 1.3, 50.37], [0.28, 1.3, 50.33], [0.28, 1.3, 47.39], [3.35, 1.3, 47.39], [3.35, 1.3, 44.42], [0.28, 1.3, 44.42], [0.28, 1.3, 41.45], [3.35, 1.3, 41.45], [3.37, 1.31, 38.51], [0.3, 1.3, 38.43], [0.34, 1.26, 35.41], [3.45, 1.37, 35.05], [3.35, 9.84, 53.22], [0.28, 9.84, 53.34], [0.29, 9.83, 50.37], [3.35, 9.83, 50.33], [3.35, 9.83, 47.39], [0.28, 9.83, 47.39], [0.28, 9.83, 44.42], [3.35, 9.83, 44.42], [3.35, 9.83, 41.45], [0.28, 9.83, 41.45], [0.32, 9.82, 38.5], [3.38, 9.84, 38.48], [3.46, 9.9, 35.5], [0.51, 9.72, 35.26], [0.29, 6.99, 53.22], [3.35, 6.99, 53.34], [3.35, 6.99, 50.37], [0.28, 6.99, 50.33], [0.28, 6.99, 47.39], [3.35, 6.99, 47.39], [3.35, 6.99, 44.42], [0.28, 6.99, 44.42], [0.28, 6.99, 41.45], [3.35, 6.99, 41.45], [3.33, 7.0, 38.49], [0.27, 6.99, 38.48], [0.22, 6.85, 35.51], [3.32, 7.07, 35.63], [3.35, 15.53, 53.22], [0.28, 15.53, 53.34], [0.29, 15.52, 50.37], [3.35, 15.52, 50.33], [3.35, 15.52, 47.39], [0.28, 15.52, 47.39], [0.28, 15.52, 44.42], [3.35, 15.52, 44.42], [3.35, 15.52, 41.45], [0.28, 15.52, 41.45], [0.27, 15.51, 38.48], [3.34, 15.54, 38.56], [3.33, 15.53, 35.71], [0.24, 15.5, 35.55], [0.29, 12.68, 53.22], [3.35, 12.68, 53.34], [3.35, 12.68, 50.37], [0.28, 12.68, 50.33], [0.28, 12.68, 47.39], [3.35, 12.68, 47.39], [3.35, 12.68, 44.42], [0.28, 12.68, 44.42], [0.28, 12.68, 41.45], [3.35, 12.68, 41.45], [3.32, 12.68, 38.51], [0.25, 12.64, 38.45], [0.21, 12.7, 35.43], [3.23, 12.74, 35.67]], "largest_force_eV_per_A": 0.022}, "notes_on_the_results": {"warnings": ["The joined cell has rearranged, moving an atom of In in AgInSe₂ by 1.2 Å, and another search could end elsewhere."]}, "run_times": ["structure search with the learned potential PET-MAD and D3 (218 atoms): 277 s on 16 vCPUs (AMD EPYC).", "r²SCAN+rVV10 potentials and edges of a bulk crystal in our DFT code, 2 runs (2 to 8 atoms): 7 to 9 s each on 16 vCPUs (AMD EPYC).", "HSE06 band edges of a bulk crystal in our DFT code, 2 runs (2 to 8 atoms): 5 to 14 s each on 16 vCPUs (AMD EPYC).", "r²SCAN+rVV10 relaxation of a slab in our DFT code, 2 runs (218 atoms): 848 to 1,006 s each on 60 vCPUs (AMD EPYC, Intel Xeon).", "r²SCAN+rVV10 single point of a slab in our DFT code, 2 runs (218 atoms): 348 to 531 s each on 60 vCPUs (Intel Xeon).", "r²SCAN+rVV10 relaxation of a slab in our DFT code, 3 runs (98 to 120 atoms): 160 to 412 s each on 16 vCPUs (AMD EPYC).", "r²SCAN+rVV10 single point of a slab in our DFT code, 3 runs (98 to 120 atoms): 174 to 215 s each on 16 vCPUs (AMD EPYC)."]}